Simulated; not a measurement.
{"film": "amorphous Ga₂O₃", "defect": "an oxygen vacancy", "series": "Oxygen vacancies in amorphous Ga₂O₃, from site to site", "method": "Plane-wave PAW DFT in our DFT code, at the one k-point (¼, ¼, ¼) and at the film's own fixed lattice. r²SCAN found the structures, with the middle of a smooth cutoff at 330 eV in the searches and then at 540 eV. HSE06, DD-PBE0 and HISS are single points at those structures, at 510 eV. DD-PBE0 has 1/ε∞ = 0.307 of exact exchange, by the film's calculated ε∞, and HISS is a double range-separated hybrid. An even number of electrons was relaxed without spin, and then tested for a lower magnetic state in r²SCAN, but in the hybrids only at saddles with a narrow gap. \"HSE06, relaxed\" is no single point, but has each structure converged again in HSE06. At each charge DFT relaxed starting structures about the site, and for a full shell that stayed there a learned potential proposed more. The lowest form at the site was taken, which needn't be the lowest in the cell. Where hops were searched, it then settled, step by step, into any lower minimum that it reaches with its electrons kept, either over less than 0.2 eV or, if that minimum is no hop away, by a way no higher than its lowest hop. Values are for the settled form unless they say otherwise. A vacancy lies at that O site of the perfect film which is left over when all O are matched to those by the least movement, so it can move while trapped electrons stay on some of the same metals. An ionised one often settles at another site, and its main level then includes that move. Annealing, which wasn't done, would let an ionised one find lower sites and the glass close up further about it, and so raise its levels. A hop moves an O or H by over 1.5 Å to another site, or changes what an H is bonded to. It keeps any trapped electrons at every minimum and saddle on its way, and in r²SCAN has a barrier back of at least 0.15 eV. Its barrier is r²SCAN's highest saddle over the start, with no zero-point energy or correction for images. Where it has several, those within 0.1 eV of that one were tested too, and some lower ones, as where its prefactor is large. Its rate adds the waiting time over any of them that lengthens the wait by a quarter or more in some method. An untested one may still be the slowest. A rate is along that one way, and counts no time in any minimum but the start. A hop's end may fall further. A single hop may be undone, so these aren't the activation energies of diffusion. Climbing-image nudged elastic bands (NEBs) ran towards the likeliest neighbouring minima. A saddle was sought at each hump, and any that converged was relaxed down both sides, until saddles, or NEBs with no hump, joined the two ends, or a few rounds had run. The lowest hops found are given, with each sort of end in turn. Rates are from harmonic transition-state theory with quantum modes and no thermal expansion, times Skodje and Truhlar's tunnelling factor for a parabolic barrier. A prefactor is one saddle's rate divided by exp(−barrier/kT), so it includes the zero-point energy, which the barrier leaves out. Every method's rate has r²SCAN's prefactor, in which any other mode within 15 cm⁻¹ of zero counts as 15. The modes are the whole cell's, at the lower cutoff. Structures and charges are r²SCAN's. In, Ga and Zn count as bonded to O within 2.65, 2.35 and 2.5 Å, and to H within 2.45, 2.2 and 2.25. A bond to O is broken or made if it passes that by 0.15 Å on both sides. Coordinates are in Å from the O, the vacant site, the H or the middle of two H.", "film's_making": "The film is modelled by 8 cubic, periodic and stoichiometric cells of 180 atoms, with no surface and no hydrogen of their own. A learned potential cooled each from a melt, at 10 K/ps from 1,900 to 700 K, at no pressure. r²SCAN relaxed the cells to zero pressure, though a cube keeps a shear stress of about 1 GPa, and aged them: it put a vacancy (neutral, and +2) or a proton at each O, or a hydride beside each metal atom, relaxed, undid that and relaxed again, and kept any form that was over 0.04 eV lower with no O–O or metal–metal bond. A wider search can still find lower ones. A sputtered or ALD film isn't made so, and its structure may differ.", "known_errors": "At 34 sites r²SCAN's search was repeated with twice the effort and another seed. Of their 50 lowest barriers, 37 stayed within 0.05 eV. The rest moved by a median of 24%, and three several-fold, mostly as the defect began in another form. At the full cutoff and with opposite finite differences, 12 hops' r²SCAN prefactors moved by 0.08 of a decade (root mean square; 20%), but the harmonic approximation itself wasn't tested. Converged again in cells eight times as large, in r²SCAN at the lower cutoff, 61 barriers moved by 0.10 eV (root mean square; 12% of their mean), and most where the defect rearranges the film widely. Nine more had saddles whose filled level lay over r²SCAN's conduction edge or within 0.3 eV of it, and at least four of those ionised. Even with their electrons kept at the defect, the nine fell by 25% on average (17% in HSE06 at those structures), and two by over 75%. At the same structures, 31 r²SCAN barriers differed in VASP by 0.05 eV (root mean square; 6%). Against the RPA at the same structures, 36 barriers of defects with H were on average 12% lower in r²SCAN, and 7 to 8% in HSE06 and DD-PBE0, while HISS's scattered by 12%. For 24 of bare vacancies, the root mean square difference was 5% in HSE06 and DD-PBE0, 10% in r²SCAN and 14% in HISS. ", "lab_check": "We found no measured barrier or rate that is known to be this defect's, so these values are unchecked. Models of films' anneals and transistors' drift that were built on like calculations have missed their tests against measurements.", "cell": {"atoms": "Ga72 O108", "side_Å": 12.82, "film's_density_g/cm³": 5.26}, "site": "cell 4, site 168 (Ga3), an O that was chosen at random, apart from its cell's others", "charges": [{"charge": "+2", "start": {"vacant_O_site_in_the_perfect_film": {"its_metals_(and_how_many_O_each_has)": "Ga at 1.82 Å (4 O), Ga at 1.92 Å (5 O), Ga at 2.01 Å (5 O)", "Bader_charge_e": -1.32, "electron's_potential_energy_over_the_mean_at_O_eV": 0.08}}, "search": "14 relaxations at neighbouring places, 23 NEBs and 23 saddles", "hops": [{"hop": "the vacancy moves", "saddles_on_the_way": 2, "film's_change": {"furthest_move": "O by 2.43 Å", "move_over_0.5_Å": "5 O and 7 Ga", "bonds_broken": "12 Ga–O", "bonds_made": "9 Ga–O"}, "saddle": {"its_unstable_mode_moves_most": "O", "moving_O's_metals": "Ga at 1.86 Å (4 O), Ga at 2.00 Å (5 O), Ga at 2.04 Å (5 O)", "atoms_within_3.5_Å_of_the_moving_O_xyz": "O 0.00 0.00 0.00; Ga 0.88 1.64 0.11; Ga 0.38 -1.96 -0.07; Ga -0.23 -0.11 2.02; O -0.04 1.85 1.75; Ga -2.49 0.51 -0.29; O -2.09 -0.38 1.53; O 0.64 -1.78 1.90; O 0.12 -1.88 -2.04; O 1.88 0.05 -2.38; O 1.02 2.49 -1.53; O -1.14 -2.96 0.46; O 2.51 2.20 0.88", "imaginary_wavenumber_cm⁻¹": 124}, "end": {"metals_about_the_emptied_site": "Ga4"}, "end_over_the_start_eV": {"r²SCAN": -2.61, "HSE06": -2.66, "DD-PBE0": -2.64, "HISS": -2.74, "HSE06, relaxed": -2.65}, "barrier_eV": {"r²SCAN": 0.64, "HSE06": 0.67, "DD-PBE0": 0.74, "HISS": 0.81, "HSE06, relaxed": 0.68}, "barrier's_range_across_methods": {"eV": 0.18, "percent_of_their_mean": 25}, "zero-point_change_eV": -0.03, "rates": {"100 °C": {"prefactor_THz": 6.3, "log10_of_the_rate_per_second": {"r²SCAN": 4.2, "HSE06": 3.7, "DD-PBE0": 2.8, "HISS": 1.8, "HSE06, relaxed": 3.7}, "range_in_decades": 2.4}, "250 °C": {"prefactor_THz": 5.5, "log10_of_the_rate_per_second": {"r²SCAN": 6.6, "HSE06": 6.3, "DD-PBE0": 5.6, "HISS": 4.9, "HSE06, relaxed": 6.2}, "range_in_decades": 1.7}, "400 °C": {"prefactor_THz": 5.2, "log10_of_the_rate_per_second": {"r²SCAN": 7.9, "HSE06": 7.7, "DD-PBE0": 7.2, "HISS": 6.6, "HSE06, relaxed": 7.6}, "range_in_decades": 1.3}}}, {"hop": "the vacancy moves", "saddles_on_the_way": 2, "film's_change": {"furthest_move": "O by 2.77 Å", "move_over_0.5_Å": "3 O and 3 Ga", "bonds_broken": "6 Ga–O", "bonds_made": "4 Ga–O"}, "saddle": {"its_unstable_mode_moves_most": "O", "moving_O's_metals": "Ga at 1.75 Å (4 O), Ga at 1.78 Å (5 O)", "atoms_within_3.5_Å_of_the_moving_O_xyz": "O 0.00 0.00 0.00; Ga 1.72 -0.17 -0.28; Ga -1.40 0.54 -0.95; O 1.76 -1.83 0.61; O -2.27 1.37 0.67; O -0.70 2.15 -1.64; O -2.66 -0.86 -0.62; O 2.09 0.64 -1.89; O -1.96 -0.84 2.21; Ga 0.95 1.89 -2.55; Ga -2.03 0.92 2.49; O -1.82 -0.13 -2.87; O 3.40 0.25 0.51; O -0.46 -3.06 -1.56", "imaginary_wavenumber_cm⁻¹": 52}, "end": {"metals_about_the_emptied_site": "Ga3"}, "end_over_the_start_eV": {"r²SCAN": -1.02, "HSE06": -1.09, "DD-PBE0": -1.1, "HISS": -1.19, "HSE06, relaxed": -1.09}, "barrier_eV": {"r²SCAN": 0.67, "HSE06": 0.62, "DD-PBE0": 0.6, "HISS": 0.49, "HSE06, relaxed": 0.63}, "barrier's_range_across_methods": {"eV": 0.18, "percent_of_their_mean": 30}, "zero-point_change_eV": 0.02, "rates": {"100 °C": {"prefactor_THz": 0.87, "log10_of_the_rate_per_second": {"r²SCAN": 2.9, "HSE06": 3.6, "DD-PBE0": 3.9, "HISS": 5.3, "HSE06, relaxed": 3.4}, "range_in_decades": 2.4}, "250 °C": {"prefactor_THz": 1.0, "log10_of_the_rate_per_second": {"r²SCAN": 5.6, "HSE06": 6.0, "DD-PBE0": 6.3, "HISS": 7.3, "HSE06, relaxed": 5.9}, "range_in_decades": 1.7}, "400 °C": {"prefactor_THz": 1.1, "log10_of_the_rate_per_second": {"r²SCAN": 7.0, "HSE06": 7.4, "DD-PBE0": 7.6, "HISS": 8.4, "HSE06, relaxed": 7.3}, "range_in_decades": 1.4}}}, {"hop": "the vacancy moves", "saddles_on_the_way": 2, "film's_change": {"furthest_move": "O by 3.16 Å", "move_over_0.5_Å": "3 O and 4 Ga", "bonds_broken": "6 Ga–O", "bonds_made": "5 Ga–O"}, "saddle": {"its_unstable_mode_moves_most": "O", "moving_O's_metals": "Ga at 1.82 Å (4 O), Ga at 1.95 Å (5 O)", "atoms_within_3.5_Å_of_the_moving_O_xyz": "O 0.00 0.00 0.00; Ga -0.46 1.63 0.68; Ga -0.54 -1.03 1.57; Ga 2.23 -0.72 0.55; O -0.22 0.73 2.36; O 1.17 -1.81 1.57; O 2.31 -0.82 -1.29; O -1.54 2.22 -0.78; O -1.27 -2.66 0.86; O -1.90 0.22 -2.47; Ga -2.90 0.87 -1.01; O 2.79 0.93 1.32; O 0.88 0.40 -3.35", "imaginary_wavenumber_cm⁻¹": 124}, "end": {"metals_about_the_emptied_site": "Ga3"}, "end_over_the_start_eV": {"r²SCAN": -1.17, "HSE06": -1.25, "DD-PBE0": -1.26, "HISS": -1.31, "HSE06, relaxed": -1.25}, "barrier_eV": {"r²SCAN": 1.18, "HSE06": 1.13, "DD-PBE0": 1.13, "HISS": 1.17, "HSE06, relaxed": 1.13}, "barrier's_range_across_methods": {"eV": 0.05, "percent_of_their_mean": 5}, "zero-point_change_eV": 0.03, "rates": {"100 °C": {"prefactor_THz": 1.0, "log10_of_the_rate_per_second": {"r²SCAN": -4.0, "HSE06": -3.3, "DD-PBE0": -3.3, "HISS": -3.8, "HSE06, relaxed": -3.3}, "range_in_decades": 0.7}, "250 °C": {"prefactor_THz": 1.2, "log10_of_the_rate_per_second": {"r²SCAN": 0.7, "HSE06": 1.2, "DD-PBE0": 1.2, "HISS": 0.8, "HSE06, relaxed": 1.2}, "range_in_decades": 0.5}, "400 °C": {"prefactor_THz": 1.3, "log10_of_the_rate_per_second": {"r²SCAN": 3.3, "HSE06": 3.6, "DD-PBE0": 3.6, "HISS": 3.3, "HSE06, relaxed": 3.6}, "range_in_decades": 0.4}}}]}, {"charge": "0", "start": {"vacant_O_site_in_the_perfect_film": {"its_metals_(and_how_many_O_each_has)": "Ga at 1.82 Å (4 O), Ga at 1.92 Å (5 O), Ga at 2.01 Å (5 O)", "Bader_charge_e": -1.32, "electron's_potential_energy_over_the_mean_at_O_eV": 0.08}, "trapped_electrons": {"of_the_highest_filled_level": "Ga with 3 O has 26% (and gains 0.78 e), Ga with 4 O has 16% (and gains 0.47 e)", "closest_of_those_metals": "Ga–Ga at 2.63 Å, against 3.36 in the perfect film"}}, "search": "15 relaxations at neighbouring places, 10 NEBs and 9 saddles", "ionising": "It can give electrons to the conduction band. In r²SCAN the lowest such way found has its top 1.92 eV over the start. That is only an upper bound, and has no rate, since the band lies well over its true edge at this k-point. That way is lower than any hop that was found at this charge, so in r²SCAN it would probably ionise first.", "hops": [{"hop": "the vacancy moves", "saddles_on_the_way": 1, "film's_change": {"furthest_move": "O by 2.84 Å", "move_over_0.5_Å": "2 O", "bonds_broken": "3 Ga–O", "bonds_made": "2 Ga–O"}, "saddle": {"its_unstable_mode_moves_most": "O", "moving_O's_metals": "Ga at 1.81 Å (4 O), Ga at 1.86 Å (4 O)", "atoms_within_3.5_Å_of_the_moving_O_xyz": "O 0.00 0.00 0.00; Ga 0.66 0.96 -1.38; Ga 0.99 -0.86 1.32; Ga -1.55 1.56 0.98; O 1.62 0.70 2.21; O -0.37 -1.86 2.12; O 2.52 0.93 -0.96; O -0.59 0.55 -2.74; O -2.74 0.14 1.09; Ga 1.93 -2.08 -1.22; O 2.11 -2.26 0.78; Ga -2.11 -1.14 2.24; O -1.17 0.57 3.14; O 0.94 2.62 -2.09", "imaginary_wavenumber_cm⁻¹": 289}, "end": {"trapped_electrons": {"of_the_highest_filled_level": "Ga with 3 O has 24% (and gains 0.81 e), Ga with 3 O has 14% (and gains 0.42 e)", "closest_of_those_metals": "Ga–Ga at 2.54 Å, against 2.91 in the perfect film"}, "metals_about_the_emptied_site": "Ga3"}, "end_over_the_start_eV": {"r²SCAN": 0.28, "HSE06": 0.35, "DD-PBE0": 0.4, "HISS": 0.51, "HSE06, relaxed": 0.34}, "barrier_eV": {"r²SCAN": 2.38, "HSE06": 2.61, "DD-PBE0": 2.77, "HISS": 2.98, "HSE06, relaxed": 2.58}, "barrier's_range_across_methods": {"eV": 0.6, "percent_of_their_mean": 23}, "zero-point_change_eV": -0.07, "rates": {"100 °C": {"prefactor_THz": 660.0, "log10_of_the_rate_per_second": {"HSE06": -20.5, "DD-PBE0": -22.5, "HISS": -25.4, "HSE06, relaxed": -20.0}, "range_in_decades": 5.4}, "250 °C": {"prefactor_THz": 520.0, "log10_of_the_rate_per_second": {"HSE06": -10.5, "DD-PBE0": -11.9, "HISS": -14.0, "HSE06, relaxed": -10.1}, "range_in_decades": 3.8}, "400 °C": {"prefactor_THz": 470.0, "log10_of_the_rate_per_second": {"HSE06": -4.9, "DD-PBE0": -6.0, "HISS": -7.6, "HSE06, relaxed": -4.6}, "range_in_decades": 3.0}}, "notes": ["At the saddle, in r²SCAN, the highest filled level lies over the conduction edge or within 0.3 eV of it, so in a larger cell the band may take its electrons.", "At the saddle, in r²SCAN, HSE06, DD-PBE0, HISS and relaxed HSE06, two electrons are unpaired, though the structure was found without spin."]}]}], "note_on_the_runs": "A run of rough relaxations has up to four, with the time of all and the steps of the longest.", "run_times": ["rough r²SCAN relaxations of a search, in our DFT code, 8 runs (179 atoms): 190 to 518 s each on 8 vCPUs (AMD EPYC, Intel Xeon).", "rough r²SCAN bands, with their saddles and descents, in our DFT code, 33 runs (179 atoms): 133 to 1,501 s each on 8 vCPUs (AMD EPYC, Intel Xeon).", "r²SCAN saddle search and single point, in our DFT code, 5 runs (179 atoms): 285 to 1,090 s each on 8 vCPUs (AMD EPYC).", "single points in HSE06, DD-PBE0, HISS, with the search for lower states, in our DFT code, 8 runs (179 atoms): 37 to 221 s each on one H200.", "HSE06 saddle search and single point, in our DFT code, 4 runs (179 atoms): 25 to 100 s each on one H200.", "r²SCAN relaxation and single point, in our DFT code, 4 runs (179 atoms): 218 to 256 s each on 8 vCPUs (AMD EPYC).", "HSE06 relaxation and single point, in our DFT code, 4 runs (179 atoms): 18 to 25 s each on one H200.", "the whole cell's rough r²SCAN force constants, by finite differences, in our DFT code, 6 runs (179 atoms): 166 to 187 s each on one H200."]}